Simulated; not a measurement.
{"formula": "RaSr2F6", "space_group": "I4/mmm", "property": "effective masses", "method": {"name": "r²SCAN without spin–orbit coupling or phonons, as the bare bands' conductivity masses, averaged over each edge's carriers at 300 K", "program": "The DFT code and BoltzTraP2 26.3.1"}, "notes": ["A carrier's mass is the harmonic mean over directions.", "The distance to the next band is the least at one k-point, among the states within 0.1 eV of the edge.", "Spin–orbit coupling on its heavy atoms can change the masses markedly.", "Coordinates of k are in the reciprocal axes of the conventional cell.", "The remaining notes are on the crystal's structure and ground state.", "Nearly all the compounds of Ra from which the hull is built are copies of like elements' compounds, so a missing competing phase is likelier than usual.", "The gap of a halide in r²SCAN is typically 25 to 35% too narrow, by our tests.", "With spin–orbit coupling a gap in r²SCAN is usually too narrow, so it needn't be nearer the real one than the gap without."], "caution": "Some of these results are doubtful; see the notes after them.", "structure": {"cell": {"a": 4.207, "c": 18.224}, "sites": [["Ra", "2a", 0, 0, 0], ["Sr", "4e", 0, 0, 0.3277], ["F", "4d", 0, 0.5, 0.25], ["F", "8g", 0, 0.5, 0.0938]], "relaxed_in": "r²SCAN", "starting_structure": "a guess, made by putting other elements into another crystal's structure, with its cell estimated from like compounds, by learned potentials and a fit to DFT's volumes"}, "values": {"electron_mass_mₑ": 0.6, "electron_masses_by_direction_mₑ": {"in the ab plane": 0.51, "along c": 0.89}, "electron_density_of_states_mass_mₑ": 0.6, "effective_density_of_conduction_states_at_300_K_per_cm3": 1.2e+19, "conduction_bottom_at": "Γ", "distance_to_the_next_conduction_band_eV": 1.32, "hole_mass_mₑ": 4.9, "hole_masses_by_direction_mₑ": {"in the ab plane": 4.0, "along c": 9.2}, "hole_density_of_states_mass_mₑ": 11, "effective_density_of_valence_states_at_300_K_per_cm3": 9.1e+20, "valence_top_at": "zone-boundary point k = (0.5, 0, 0.5)", "distance_to_the_next_valence_band_eV": 0.0}, "ground_state": {"method": "r²SCAN", "program": "dft", "energy_above_hull_meV_per_atom": 28, "magnetic_order": "none"}, "notes_on_the_results": {"on_the_method": {"known_error": "We have no test on bands as narrow as its holes', whose masses depend strongly on the functional, and whose real carriers often hop as small polarons, while in our tests the electrons' masses of 12 semiconductors were 8% off HSE06's."}}, "run_times": {"this_property": ["r²SCAN single point with band energies, 2 runs (9 atoms, 64 k-points): 26 s (bands at 48 k-points) and 46 s (bands at 114 k-points) on 4 vCPUs (Intel Xeon).", "r²SCAN single point with band energies, 3 runs (9 atoms, 64 k-points): from 14 s to 17 s (both of those: bands at 320 k-points) on 16 vCPUs (Intel Xeon), summing to 46 s.", "BoltzTraP2, band interpolation and Boltzmann transport (9 atoms, 9 bands, 387 irreducible k-points): 6 s on 4 vCPUs (AMD EPYC).", "Together these used 17 vCPU-minutes."]}}